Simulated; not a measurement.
{"formula": "La4O3N", "space_group": "Cmmm", "property": "orbital make-up of the electronic states", "method": {"name": "r²SCAN, with Löwdin's projections of the states", "program": "our DFT code", "known_error": "In our tests on 61 crystals, our DFT code and VASP agreed within 0.05 eV on a centre and 1 point on a share nine times in ten, but another choice of orbitals often changes a share by 10 to 60% of itself, and typically moves a centre by 0.1 eV, or by 0.3 for an early metal's d and 0.7 for a metal's p."}, "notes": ["Our DFT code projects the states on free atoms' orbitals, made orthogonal by Löwdin's method, and our own script averages over energy, so counts and shares are approximate.", "A shell's centre is the mean energy of the middle 80% of its filled states, over all its element's atoms, and its marks are the means around their 10% and 90% points. Its count includes its share of the bonds, so a formally empty shell has one too.", "What a shell has below the lowest energy that is counted, as in the 2s bands of N, O and F, is left out, so its count can be short.", "Energies are from the Fermi level, and states are counted down to −12 eV. A shell may have gaps between its marks, so its centre is a mean and needn't be a level. Weight in a distant band can pull a mark far out, and the centre too.", "Densities of states are of both spins, and are converged to about 5%, except beside narrow peaks and in dips. Those at the Fermi level are averaged over about 0.1 eV, so beside a steep edge they take in its tail.", "The rest of the states lies in shells that aren't named, such as most elements' outer s, or in no orbital, as between the atoms. Most metals' empty p shells aren't projected on, so their neighbours' counts and shares take in part of that weight.", "The d shell of La is wide enough to take in part of the neighbours' states, so its weight in the filled states and at the Fermi level can be too high.", "The f shell of La is empty in the free atom, so its count is mixed in from other states, and its weight in the filled states and at the Fermi level depends much on the projection."], "caution": "The crystal's structure or ground state is in some doubt; see the notes after the results.", "structure": {"cell": {"a": 7.335, "b": 10.356, "c": 3.666}, "sites": [["La", "4g", 0.2465, 0, 0], ["La", "4j", 0, 0.2476, 0.5], ["O", "2c", 0.5, 0, 0.5], ["O", "4e", 0.25, 0.25, 0], ["N", "2d", 0, 0, 0.5]], "relaxed_in": "r²SCAN", "starting_structure": "a guess, made by putting other elements into another crystal's structure, and relaxing or resizing it with learned potentials"}, "values": {"filled_shells": {"La 5d": {"electrons_per_atom": 1.6, "centre_eV": -3.13, "lower_mark_eV": -5.8, "upper_mark_eV": -0.3}, "La 4f": {"electrons_per_atom": 0.2, "centre_eV": -2.97, "lower_mark_eV": -5.4, "upper_mark_eV": -0.2}, "O 2p": {"electrons_per_atom": 4.7, "centre_eV": -5.19, "lower_mark_eV": -5.9, "upper_mark_eV": -4.4}, "N 2p": {"electrons_per_atom": 3.9, "centre_eV": -3.09, "lower_mark_eV": -4.0, "upper_mark_eV": -2.8}}, "states_at_the_fermi_level_per_eV_per_atom": 0.38, "mean_states_per_eV_per_atom_in_ranges_from_the_fermi_level": {"−1.5 to 0 eV": 0.23, "−0.3 to 0 eV": 0.31, "0 to 0.3 eV": 0.44, "0 to 1.5 eV": 0.49}, "shares_at_the_fermi_level_percent": {"La 5d": 74, "La 4f": 18, "O 2p": 4, "N 2p": 2, "the rest": 2}, "states_at_the_fermi_level_per_eV_per_atom_of_its_element": {"La 5d": 0.56, "La 4f": 0.14, "O 2p": 0.043, "N 2p": 0.051}}, "ground_state": {"method": "r²SCAN", "program": "our DFT code", "energy_above_hull_meV_per_atom": 3, "magnetic_order": "none"}, "notes_on_the_results": {"notes": ["Within 1.5 eV of the Fermi level the density of states, per eV and atom and averaged over about 0.1 eV, is highest (0.71) at the upper end of that range. Within 1.5 eV of the Fermi level it is lowest (0.11) at the lower end of that range.", "The remaining notes are on the crystal's structure and ground state.", "Learned potentials relaxed some other structures of this formula and put them higher, and DFT didn't calculate them, so one may still be lower."]}, "run_times": {"this_property": ["Our DFT code, r²SCAN single point with density of states (8 atoms, 360 k-points, 2,178-point k-mesh for the density of states): 17 s on 16 vCPUs (AMD EPYC)."]}}